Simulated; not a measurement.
{"material": "Fm-3m Be₂C(111) on P-3m1 Ge₂Sb₂Te₅(0001)", "family": "junctions of semiconductors and insulators", "design": {"substrate": "Ge2Sb2Te5", "film": "Be2C", "fit": 1}, "method": "One abrupt interface between two stoichiometric slabs in vacuum, at 0 K, with the film strained to the substrate. Indices are on the axes of each space group's standard setting. Each crystal was relaxed beforehand in r²SCAN+rVV10 in VASP. The learned potential PET-MAD ranked its faces and endings, and with D3 chose the arrangement, and but for magnetic metals and some other magnets set the film's thinning and inner displacements and each slab's far face, which DFT holds as they are. r²SCAN+rVV10 in our DFT code (PAW, 480 eV, dipole correction) relaxed up to 6 Å on each side of the interface, and the same atoms of each slab alone, for up to three pairs of endings. The values are those of the pair with the highest work of separation less the cost of its two cuts, which is the potential's less what the bare slabs gain in DFT. Band edges are those of the unstrained bulk crystals in HSE06, plus any spin–orbit shift from r²SCAN in VASP, lined up by the atoms' potentials in each slab's middle, and followed to the interface along any field there.", "check_against_measurements": {"summary": "The valence offsets were compared with published measurements on 103 pairs, whatever face was measured, and the conduction offsets on 40, many of them derived from measured gaps. They were 0.91 and 0.93 eV off (root mean square). Half of the valence offsets were within 0.38 eV, but 19 missed by over 1 eV, and the worst by 3.9 eV. Sorted afterwards, those with a face that is said to be made neutral by a partly filled plane, or with a warning of a field, did no better than predicting no change, and those with a gap of over 6 eV were about 1.2 eV off. The work and the dipole are unchecked. About a fifth of the library was added after this comparison: most of its magnets, ordered alloys and semimetals, every crystal of over 24 atoms, and those with Pr, Nd or a noble gas.", "properties": {"valence offset": {"bar": "missed, with a mean error in a change of 0.92 eV, against a bar of 0.35 and 1.76 for predicting no change", "least_change_taken_as_resolved": "0.95 eV"}, "conduction offset": {"bar": "missed, with a mean error in a change of 0.70 eV, against a bar of 0.35 and 1.42 for predicting no change", "least_change_taken_as_resolved": "0.95 eV"}}}, "known_limit": "Our DFT code often warns that a k-mesh, which is shifted off Γ, lacks the crystal's symmetry. For 107 bulk crystals with that warning, the HSE06 gaps were within 0.1 eV of VASP's. Its effect on the slabs is untested.", "warnings": ["Spin–orbit coupling may close or invert Ge₂Sb₂Te₅'s gap, which these edges don't allow for, so they may be out by a few tenths of an eV.", "Ge₂Sb₂Te₅ is a small ordered cell, which stands for a crystal whose mixed atoms are usually disordered. Its gap and band edges may differ from a random one's by a few tenths of an eV.", "Nothing tests how far the two crystals would react in time, or whether this interface could be grown. Other faces, endings or oxygen contents can give very different values."], "substrate": {"formula": "Ge2Sb2Te5", "space_group": "P-3m1", "lattice_lengths_A": [4.243, 4.243, 17.33], "face": "(0001)", "cells_in_the_ending": 1, "outer_planes_before_relaxing": "Te, Sb at 1.7 Å", "on_the_relaxed_bare_face": "each element's outermost atom lies at a depth of 0.0 Å for Te, 1.7 Å for Sb and 5.4 Å for Ge", "hse06_gap_eV": 0.33, "r2scan_rvv10_gap_without_spin_orbit_coupling_eV": 0.37, "spin_orbit_coupling_included": true, "bare_ionisation_energy_eV": 4.68, "bare_electron_affinity_eV": 4.35}, "film": {"formula": "Be2C", "space_group": "Fm-3m", "lattice_lengths_A": [4.325, 4.325, 4.325], "face": "(111)", "cells_in_the_ending": 1, "outer_planes_before_relaxing": "Be, C at 0.6 Å, Be at 1.2 Å, Be at 2.5 Å", "on_the_relaxed_bare_face": "each element's outermost atom lies at a depth of 0.0 Å for Be and 0.4 Å for C", "note": "The lattice lengths are the unstrained crystal's, and the bare levels the strained film's.", "hse06_gap_eV": 1.91, "r2scan_rvv10_gap_without_spin_orbit_coupling_eV": 1.5, "spin_orbit_coupling_included": false, "bare_ionisation_energy_eV": 4.39, "bare_electron_affinity_eV": 2.48}, "fit": "7 cells of Be₂C(111) on 4 of Ge₂Sb₂Te₅(0001), with [3-1-2] along [11-20], in 62.4 Å² and 240 atoms; the film is strained by +4.9% and +4.9% in the plane and −1.3% along its normal", "values": {"valence_offset_eV": -0.12, "conduction_offset_eV": 1.45, "work_of_separation_J_per_m2": 0.38, "shortest_distance_across_A": 2.82, "interface_dipole_eV": -0.42, "alignment": "between types I and II, as the two valence edges are nearly level"}, "standard_errors": {}, "definitions": {"valence_offset_eV": "The film's valence edge less the substrate's.", "conduction_offset_eV": "The film's conduction edge less the substrate's.", "work_of_separation_J_per_m2": "The energy to part the interface into two relaxed slabs, with the film still strained.", "shortest_distance_across_A": "The shortest distance between an atom of the substrate and one of the film.", "interface_dipole_eV": "How far joining raises the film's levels against the substrate's, from where a common vacuum level puts them."}, "search": ["the learned potential PET-MAD, with D3's dispersion, relaxed 32 placings, and has a work of separation of 0.49 J/m² for this one", "Ge₂Sb₂Te₅ ends, before relaxing and in one cell of its face, in Te, Sb at 1.7 Å", "Be₂C ends, before relaxing and in one cell of its face, in Be, C at 0.6 Å, Be at 1.2 Å, Be at 2.5 Å"], "other_endings": [], "bonding": "shortest distance across 2.82 Å (Be–Te, the film's atom first); contacts within 1.17 times their covalent radii and 0.7 Å of both atoms' shortest: none", "structure": {"cell_A": [[8.487, 0.0, 0.0], [-4.243, 7.35, 0.0], [0.0, 0.0, 67.2]], "symbols": "Te Sb Te Ge Te Ge Te Sb Te Te Sb Te Ge Te Ge Te Sb Te Te Sb Te Ge Te Ge Te Sb Te Te Sb Te Ge Te Ge Te Sb Te Te Sb Te Ge Te Ge Te Sb Te Te Sb Te Ge Te Ge Te Sb Te Te Sb Te Ge Te Ge Te Sb Te Te Sb Te Ge Te Ge Te Sb Te Be C Be Be C Be Be C Be Be C Be Be C Be Be C Be Be C Be Be C Be Be C Be Be C Be Be C Be Be C Be Be C Be Be C Be Be C Be Be C Be Be C Be Be C Be Be C Be Be C Be Be C Be Be C Be Be C Be Be C Be Be C Be Be C Be Be C Be Be C Be Be C Be Be C Be Be C Be Be C Be Be C Be Be C Be Be C Be Be C Be Be C Be Be C Be Be C Be Be C Be Be C Be Be C Be Be C Be Be C Be Be C Be Be C Be Be C Be Be C Be Be C Be Be C Be Be C Be Be C Be Be C Be Be C Be Be C Be Be C Be", "substrate_atoms": 72, "positions_from_the_learned_potential_A": [[2.12, 1.23, 7.39], [0.01, 0.0, 9.1], [0.0, 2.45, 11.11], [2.12, 1.22, 12.77], [0.0, 0.0, 14.49], [0.0, 2.45, 16.21], [2.12, 1.22, 17.87], [0.0, 0.0, 19.9], [0.0, 2.45, 21.6], [2.12, 1.22, 24.71], [0.0, 0.0, 26.41], [0.0, 2.45, 28.44], [2.12, 1.22, 30.1], [0.0, 0.0, 31.82], [0.0, 2.45, 33.54], [2.12, 1.23, 35.24], [4.24, 7.25, 37.2], [-0.04, 2.57, 38.96], [0.0, 4.9, 7.39], [-2.12, 3.68, 9.1], [-2.12, 6.13, 11.11], [0.0, 4.9, 12.77], [-2.12, 3.67, 14.49], [-2.12, 6.12, 16.21], [0.0, 4.9, 17.87], [-2.12, 3.67, 19.9], [-2.12, 6.12, 21.6], [0.0, 4.9, 24.71], [-2.12, 3.67, 26.41], [-2.12, 6.12, 28.44], [0.0, 4.9, 30.1], [-2.12, 3.67, 31.82], [-2.12, 6.12, 33.54], [0.05, 4.89, 35.24], [6.36, 3.67, 37.26], [-2.21, 6.04, 38.96], [6.37, 1.23, 7.39], [4.25, 0.0, 9.1], [4.25, 2.45, 11.11], [6.36, 1.22, 12.77], [4.24, 0.0, 14.49], [4.24, 2.45, 16.21], [6.36, 1.22, 17.87], [4.24, 0.0, 19.9], [4.24, 2.45, 21.6], [6.36, 1.22, 24.71], [4.24, 0.0, 26.41], [4.24, 2.45, 28.44], [6.36, 1.22, 30.1], [4.24, 0.0, 31.82], [4.24, 2.45, 33.54], [6.32, 1.19, 35.24], [4.32, 0.05, 37.2], [4.35, 2.43, 38.96], [4.25, 4.9, 7.39], [2.13, 3.68, 9.1], [2.12, 6.13, 11.11], [4.24, 4.9, 12.77], [2.12, 3.67, 14.49], [2.12, 6.12, 16.21], [4.24, 4.9, 17.87], [2.12, 3.67, 19.9], [2.12, 6.12, 21.6], [4.24, 4.9, 24.71], [2.12, 3.67, 26.41], [2.12, 6.12, 28.44], [4.24, 4.9, 30.1], [2.12, 3.67, 31.82], [2.12, 6.12, 33.54], [4.22, 4.95, 35.24], [2.03, 3.72, 37.2], [2.12, 6.13, 38.94], [0.28, 6.48, 59.81], [2.11, 6.14, 59.37], [-1.53, 6.83, 58.75], [2.11, 6.14, 57.52], [5.74, 0.54, 56.89], [0.29, 6.49, 56.27], [5.74, 0.54, 55.06], [0.29, 6.49, 54.43], [2.11, 6.14, 53.8], [0.29, 6.49, 52.6], [2.11, 6.14, 51.97], [5.75, 0.54, 51.34], [2.11, 6.14, 50.13], [5.74, 0.54, 49.5], [0.29, 6.49, 48.87], [5.74, 0.54, 47.67], [0.29, 6.49, 47.04], [2.11, 6.14, 46.41], [0.29, 6.49, 45.2], [2.11, 6.14, 44.59], [5.75, 0.55, 43.95], [2.11, 6.14, 42.72], [5.75, 0.54, 42.1], [0.3, 6.49, 41.63], [-2.75, 5.43, 59.81], [-0.93, 5.09, 59.37], [3.92, 5.78, 58.75], [-0.92, 5.09, 57.52], [-1.53, 6.83, 56.89], [-2.74, 5.44, 56.27], [-1.53, 6.84, 55.06], [-2.74, 5.44, 54.43], [-0.92, 5.09, 53.8], [-2.74, 5.44, 52.6], [-0.92, 5.09, 51.97], [-1.53, 6.84, 51.34], [-0.92, 5.09, 50.13], [-1.53, 6.84, 49.5], [-2.74, 5.44, 48.87], [-1.53, 6.84, 47.67], [-2.74, 5.44, 47.04], [-0.92, 5.09, 46.41], [-2.74, 5.44, 45.2], [-0.92, 5.08, 44.58], [-1.51, 6.84, 43.95], [-0.94, 5.08, 42.69], [-1.51, 6.85, 42.11], [-2.74, 5.44, 41.48], [-0.32, 3.33, 59.81], [1.5, 2.99, 59.37], [6.35, 3.69, 58.75], [1.5, 2.99, 57.52], [0.89, 4.74, 56.89], [-0.32, 3.34, 56.27], [0.9, 4.74, 55.06], [-0.32, 3.34, 54.43], [1.5, 2.99, 53.8], [-0.32, 3.34, 52.6], [1.5, 2.99, 51.97], [0.9, 4.74, 51.34], [1.5, 2.99, 50.13], [0.9, 4.74, 49.5], [-0.32, 3.34, 48.87], [0.9, 4.74, 47.67], [-0.32, 3.34, 47.04], [1.5, 2.99, 46.41], [-0.32, 3.33, 45.2], [1.5, 2.99, 44.59], [0.88, 4.74, 43.95], [1.47, 2.99, 42.71], [0.89, 4.74, 42.1], [-0.32, 3.34, 41.48], [2.71, 4.38, 59.81], [4.53, 4.04, 59.37], [0.89, 4.74, 58.75], [4.53, 4.04, 57.52], [3.93, 5.78, 56.89], [2.71, 4.39, 56.27], [3.93, 5.79, 55.06], [2.71, 4.39, 54.43], [4.53, 4.04, 53.8], [2.71, 4.39, 52.6], [4.53, 4.04, 51.97], [3.93, 5.79, 51.34], [4.53, 4.04, 50.13], [3.93, 5.79, 49.5], [2.71, 4.39, 48.87], [3.93, 5.79, 47.67], [2.71, 4.39, 47.04], [4.53, 4.04, 46.41], [2.71, 4.39, 45.2], [4.53, 4.04, 44.58], [3.93, 5.78, 43.95], [4.54, 4.03, 42.68], [3.92, 5.78, 42.1], [2.7, 4.39, 41.63], [5.13, 2.28, 59.81], [6.96, 1.94, 59.37], [3.32, 2.64, 58.75], [6.96, 1.94, 57.52], [6.35, 3.69, 56.89], [5.14, 2.29, 56.27], [6.35, 3.69, 55.06], [5.14, 2.29, 54.43], [6.96, 1.94, 53.8], [5.14, 2.29, 52.6], [6.96, 1.94, 51.97], [6.35, 3.69, 51.34], [6.96, 1.94, 50.13], [6.35, 3.69, 49.5], [5.14, 2.29, 48.87], [6.35, 3.69, 47.67], [5.14, 2.29, 47.04], [6.96, 1.94, 46.41], [5.14, 2.29, 45.2], [6.96, 1.94, 44.58], [6.35, 3.69, 43.94], [6.96, 1.95, 42.69], [6.35, 3.69, 42.08], [5.14, 2.29, 41.48], [7.56, 0.18, 59.81], [-3.35, 7.19, 59.37], [5.74, 0.54, 58.75], [-3.35, 7.19, 57.52], [0.29, 1.59, 56.89], [7.56, 0.19, 56.27], [0.29, 1.59, 55.06], [7.56, 0.19, 54.43], [-3.35, 7.19, 53.8], [7.56, 0.19, 52.6], [-3.35, 7.19, 51.97], [0.29, 1.59, 51.34], [-3.35, 7.19, 50.13], [0.29, 1.59, 49.5], [7.56, 0.19, 48.87], [0.29, 1.59, 47.67], [7.56, 0.19, 47.04], [-3.35, 7.19, 46.41], [7.56, 0.18, 45.2], [-3.35, 7.18, 44.59], [0.29, 1.57, 43.95], [-3.34, 7.16, 42.71], [0.29, 1.56, 42.12], [7.56, 0.18, 41.63], [2.1, 1.23, 59.81], [3.92, 0.89, 59.37], [0.29, 1.59, 58.75], [3.92, 0.89, 57.52], [3.32, 2.64, 56.89], [2.11, 1.24, 56.27], [3.32, 2.64, 55.06], [2.11, 1.24, 54.43], [3.93, 0.89, 53.8], [2.11, 1.24, 52.6], [3.93, 0.89, 51.97], [3.32, 2.64, 51.34], [3.93, 0.89, 50.13], [3.32, 2.64, 49.5], [2.11, 1.24, 48.87], [3.32, 2.64, 47.67], [2.11, 1.24, 47.04], [3.93, 0.89, 46.41], [2.11, 1.24, 45.2], [3.93, 0.89, 44.59], [3.31, 2.65, 43.95], [3.94, 0.91, 42.71], [3.3, 2.65, 42.11], [2.1, 1.24, 41.65]], "relaxed_positions_A": [[2.12, 1.23, 7.39], [0.01, 0.0, 9.1], [0.0, 2.45, 11.11], [2.12, 1.22, 12.77], [0.0, 0.0, 14.49], [0.0, 2.45, 16.21], [2.12, 1.22, 17.87], [0.0, 0.0, 19.9], [0.0, 2.45, 21.6], [2.12, 1.22, 24.71], [0.0, 0.0, 26.41], [0.0, 2.45, 28.44], [2.12, 1.22, 30.1], [0.0, 0.0, 31.82], [0.0, 2.45, 33.54], [2.13, 1.22, 35.19], [4.23, 7.3, 37.18], [0.0, 2.51, 38.91], [0.0, 4.9, 7.39], [-2.12, 3.68, 9.1], [-2.12, 6.13, 11.11], [0.0, 4.9, 12.77], [-2.12, 3.67, 14.49], [-2.12, 6.12, 16.21], [0.0, 4.9, 17.87], [-2.12, 3.67, 19.9], [-2.12, 6.12, 21.6], [0.0, 4.9, 24.71], [-2.12, 3.67, 26.41], [-2.12, 6.12, 28.44], [0.0, 4.9, 30.1], [-2.12, 3.67, 31.82], [-2.12, 6.12, 33.54], [0.04, 4.88, 35.19], [6.36, 3.68, 37.2], [-2.16, 6.06, 38.92], [6.37, 1.23, 7.39], [4.25, 0.0, 9.1], [4.25, 2.45, 11.11], [6.36, 1.22, 12.77], [4.24, 0.0, 14.49], [4.24, 2.45, 16.21], [6.36, 1.22, 17.87], [4.24, 0.0, 19.9], [4.24, 2.45, 21.6], [6.36, 1.22, 24.71], [4.24, 0.0, 26.41], [4.24, 2.45, 28.44], [6.36, 1.22, 30.1], [4.24, 0.0, 31.82], [4.24, 2.45, 33.54], [6.35, 1.19, 35.2], [4.27, 0.04, 37.19], [4.34, 2.43, 38.91], [4.25, 4.9, 7.39], [2.13, 3.68, 9.1], [2.12, 6.13, 11.11], [4.24, 4.9, 12.77], [2.12, 3.67, 14.49], [2.12, 6.12, 16.21], [4.24, 4.9, 17.87], [2.12, 3.67, 19.9], [2.12, 6.12, 21.6], [4.24, 4.9, 24.71], [2.12, 3.67, 26.41], [2.12, 6.12, 28.44], [4.24, 4.9, 30.1], [2.12, 3.67, 31.82], [2.12, 6.12, 33.54], [4.25, 4.92, 35.2], [2.05, 3.72, 37.16], [2.13, 6.11, 38.9], [0.28, 6.48, 59.88], [2.11, 6.14, 59.44], [-1.53, 6.83, 58.82], [2.11, 6.14, 57.59], [5.74, 0.54, 56.95], [0.29, 6.49, 56.33], [5.74, 0.54, 55.13], [0.29, 6.49, 54.5], [2.11, 6.14, 53.87], [0.29, 6.49, 52.67], [2.11, 6.14, 52.04], [5.75, 0.54, 51.41], [2.11, 6.14, 50.2], [5.74, 0.54, 49.57], [0.29, 6.49, 48.94], [5.74, 0.54, 47.74], [0.29, 6.49, 47.11], [2.11, 6.14, 46.48], [0.29, 6.49, 45.27], [2.11, 6.14, 44.64], [5.75, 0.54, 44.02], [2.11, 6.14, 42.77], [5.75, 0.54, 42.15], [0.29, 6.5, 41.7], [-2.75, 5.43, 59.88], [-0.92, 5.09, 59.44], [3.92, 5.78, 58.82], [-0.92, 5.09, 57.59], [-1.53, 6.83, 56.95], [-2.74, 5.44, 56.33], [-1.53, 6.84, 55.13], [-2.74, 5.44, 54.5], [-0.92, 5.09, 53.87], [-2.74, 5.44, 52.67], [-0.92, 5.09, 52.04], [-1.53, 6.84, 51.41], [-0.92, 5.09, 50.2], [-1.53, 6.84, 49.57], [-2.74, 5.44, 48.94], [-1.53, 6.84, 47.74], [-2.74, 5.44, 47.11], [-0.92, 5.09, 46.48], [-2.74, 5.44, 45.27], [-0.92, 5.09, 44.63], [-1.52, 6.84, 44.02], [-0.93, 5.08, 42.76], [-1.51, 6.85, 42.16], [-2.74, 5.44, 41.62], [-0.32, 3.33, 59.88], [1.5, 2.99, 59.44], [6.35, 3.69, 58.82], [1.5, 2.99, 57.59], [0.89, 4.74, 56.95], [-0.32, 3.34, 56.33], [0.9, 4.74, 55.13], [-0.32, 3.34, 54.5], [1.5, 2.99, 53.87], [-0.32, 3.34, 52.67], [1.5, 2.99, 52.04], [0.9, 4.74, 51.41], [1.5, 2.99, 50.2], [0.9, 4.74, 49.57], [-0.32, 3.34, 48.94], [0.9, 4.74, 47.74], [-0.32, 3.34, 47.11], [1.5, 2.99, 46.48], [-0.32, 3.34, 45.27], [1.5, 2.99, 44.64], [0.89, 4.74, 44.02], [1.48, 2.99, 42.78], [0.89, 4.74, 42.15], [-0.32, 3.34, 41.62], [2.71, 4.38, 59.88], [4.53, 4.04, 59.44], [0.89, 4.74, 58.82], [4.53, 4.04, 57.59], [3.93, 5.78, 56.95], [2.71, 4.39, 56.33], [3.93, 5.79, 55.13], [2.71, 4.39, 54.5], [4.53, 4.04, 53.87], [2.71, 4.39, 52.67], [4.53, 4.04, 52.04], [3.93, 5.79, 51.41], [4.53, 4.04, 50.2], [3.93, 5.79, 49.57], [2.71, 4.39, 48.94], [3.93, 5.79, 47.74], [2.71, 4.39, 47.11], [4.53, 4.04, 46.48], [2.71, 4.39, 45.27], [4.53, 4.04, 44.63], [3.93, 5.78, 44.02], [4.54, 4.03, 42.76], [3.93, 5.78, 42.15], [2.71, 4.38, 41.7], [5.13, 2.28, 59.88], [6.96, 1.94, 59.44], [3.32, 2.64, 58.82], [6.96, 1.94, 57.59], [6.35, 3.69, 56.95], [5.14, 2.29, 56.33], [6.35, 3.69, 55.13], [5.14, 2.29, 54.5], [6.96, 1.94, 53.87], [5.14, 2.29, 52.67], [6.96, 1.94, 52.04], [6.35, 3.69, 51.41], [6.96, 1.94, 50.2], [6.35, 3.69, 49.57], [5.14, 2.29, 48.94], [6.35, 3.69, 47.74], [5.14, 2.29, 47.11], [6.96, 1.94, 46.48], [5.14, 2.29, 45.27], [6.96, 1.94, 44.63], [6.35, 3.69, 44.01], [6.96, 1.94, 42.76], [6.35, 3.69, 42.13], [5.14, 2.29, 41.61], [7.56, 0.18, 59.88], [-3.35, 7.19, 59.44], [5.74, 0.54, 58.82], [-3.35, 7.19, 57.59], [0.29, 1.59, 56.95], [7.56, 0.19, 56.33], [0.29, 1.59, 55.13], [7.56, 0.19, 54.5], [-3.35, 7.19, 53.87], [7.56, 0.19, 52.67], [-3.35, 7.19, 52.04], [0.29, 1.59, 51.41], [-3.35, 7.19, 50.2], [0.29, 1.59, 49.57], [7.56, 0.19, 48.94], [0.29, 1.59, 47.74], [7.56, 0.19, 47.11], [-3.35, 7.19, 46.48], [7.56, 0.18, 45.27], [-3.35, 7.18, 44.64], [0.29, 1.58, 44.02], [-3.34, 7.17, 42.77], [0.29, 1.57, 42.16], [7.57, 0.18, 41.7], [2.1, 1.23, 59.88], [3.92, 0.89, 59.44], [0.29, 1.59, 58.82], [3.92, 0.89, 57.59], [3.32, 2.64, 56.95], [2.11, 1.24, 56.33], [3.32, 2.64, 55.13], [2.11, 1.24, 54.5], [3.93, 0.89, 53.87], [2.11, 1.24, 52.67], [3.93, 0.89, 52.04], [3.32, 2.64, 51.41], [3.93, 0.89, 50.2], [3.32, 2.64, 49.57], [2.11, 1.24, 48.94], [3.32, 2.64, 47.74], [2.11, 1.24, 47.11], [3.93, 0.89, 46.48], [2.11, 1.24, 45.27], [3.93, 0.89, 44.64], [3.31, 2.64, 44.02], [3.94, 0.9, 42.77], [3.3, 2.64, 42.16], [2.11, 1.24, 41.72]], "largest_force_eV_per_A": 0.024}, "run_times": ["structure search with the learned potential PET-MAD and D3 (240 atoms): 726 s on 16 vCPUs (AMD EPYC).", "r²SCAN+rVV10 potentials and edges of a bulk crystal in our DFT code, 2 runs (3 to 9 atoms): 4 to 9 s each on 16 vCPUs (AMD EPYC).", "HSE06 band edges of a bulk crystal in our DFT code, 2 runs (3 to 9 atoms): 5 to 17 s each on 16 vCPUs (AMD EPYC).", "r²SCAN+rVV10 relaxation of a slab in our DFT code, 3 runs (72 to 240 atoms): 48 to 775 s each on 16 vCPUs (AMD EPYC).", "r²SCAN+rVV10 single point of a slab in our DFT code, 3 runs (72 to 240 atoms): 95 to 981 s each on 16 vCPUs (AMD EPYC, Intel Xeon)."]}